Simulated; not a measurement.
{"series": "Pairs of Al on a site of Si with a defect on a site of Si in silicon, at the charge -1", "what_changes": "the partner", "about": "These values are gathered from the members' own records, and the series may have further members that aren't given here. A pair of members is compared in the methods that have both. The methods disagree on it if two put it in opposite orders, each by more than any stated margin, and it's otherwise too close to tell if one is within that margin. Signs are counted likewise. A percentage is null where the mean size is within the margin. Agreement between methods doesn't show that they're right.", "quantities": [{"quantity": "the relaxation volume with the Fermi level tied to the valence band's edge, in Å³", "methods_and_checks": ["Plane-wave PAW DFT, from supercells' stresses, with each method on its own lattice. Against measurements, and as a share of their mean size, HSE06 missed the volumes of 12 dopants in Si, Ge, GaAs and diamond by 20% on average, the pressure shifts of 16 levels in Si, Ge, GaAs and InP by 19%, and the traceless dipoles of 6 defects in Si and diamond by 26%, with every clear sign right. Most of those levels' shifts are largely the band's own. No other host was checked, and so no oxide or nitride."], "members": [{"member": "Al on a site of Si", "HSE06": 11.2, "DD-r²SCAN": 11.2, "r²SCAN": 11.1}, {"member": "Au on a site of Si", "HSE06": 7.1, "DD-r²SCAN": 6.8, "r²SCAN": 6.8}, {"member": "B on a site of Si", "HSE06": -11.9, "DD-r²SCAN": -11.8, "r²SCAN": -12.2}, {"member": "C on a site of Si", "HSE06": -20.7, "DD-r²SCAN": -20.3, "r²SCAN": -20.4}, {"member": "Ga on a site of Si", "HSE06": 9.1, "DD-r²SCAN": 8.6, "r²SCAN": 8.4}, {"member": "In on a site of Si", "HSE06": 16.8, "DD-r²SCAN": 16.6, "r²SCAN": 16.5}, {"member": "N on a site of Si", "HSE06": -14.4, "DD-r²SCAN": -14.0, "r²SCAN": -14.3}, {"member": "Pt on a site of Si", "HSE06": 2.0, "DD-r²SCAN": 2.2, "r²SCAN": 2.2}, {"member": "Sn on a site of Si", "note": "In the search this pair lay above its separated parts at every Fermi level, so it isn't bound, and would last only while they can't move.", "HSE06": 16.5, "DD-r²SCAN": 16.4, "r²SCAN": 16.5}, {"member": "Zn on a site of Si", "HSE06": 8.5, "DD-r²SCAN": 7.4, "r²SCAN": 6.8}, {"member": "a vacancy of Si", "HSE06": -20.2, "DD-r²SCAN": -19.9, "r²SCAN": -20.7, "HSEsol": -21.7}], "agreement": {"margin": 0.7, "all methods": {"on_each_member's_sign": {"agree": 11, "disagree": 0}, "on_each_pair's_order": {"agree": 51, "disagree": 0, "too_close_to_tell": 4}}, "DD-r²SCAN against HSE06": {"on_each_member's_sign": {"agree": 11, "disagree": 0}, "on_each_pair's_order": {"agree": 51, "disagree": 0, "too_close_to_tell": 4}, "mean_difference": -0.0727, "mean_absolute_difference_as_percent_of_the_mean_size": 2.6, "mean_absolute_difference_in_changes_between_members_as_percent_of_their_mean_size": 3.0}, "r²SCAN against HSE06": {"on_each_member's_sign": {"agree": 11, "disagree": 0}, "on_each_pair's_order": {"agree": 51, "disagree": 0, "too_close_to_tell": 4}, "mean_difference": -0.3, "mean_absolute_difference_as_percent_of_the_mean_size": 3.3, "mean_absolute_difference_in_changes_between_members_as_percent_of_their_mean_size": 3.5}}}]}